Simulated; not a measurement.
{"material": "Pnma Cr₃C(010) on F-43m GaN(110)", "family": "metals on semiconductors and insulators", "design": {"substrate": "GaN F-43m", "film": "Cr3C", "fit": 1}, "method": "One abrupt interface between two stoichiometric slabs in vacuum, at 0 K, with the film strained to the substrate. Indices are on the axes of each space group's standard setting. Each crystal was relaxed beforehand in r²SCAN+rVV10 in VASP. The learned potential PET-MAD ranked its faces and endings, and with D3 chose the arrangement, and but for magnetic metals and some other magnets set the film's thinning and inner displacements and each slab's far face, which DFT holds as they are. r²SCAN+rVV10 in our DFT code (PAW, 480 eV, dipole correction) relaxed up to 6 Å on each side of the interface, and the same atoms of each slab alone, for up to three pairs of endings. The values are those of the pair with the highest work of separation less the cost of its two cuts, which is the potential's less what the bare slabs gain in DFT. Band edges are those of the unstrained bulk crystals in HSE06, plus any spin–orbit shift from r²SCAN in VASP, lined up by the atoms' potentials in each slab's middle, and followed to the interface along any field there.", "check_against_measurements": {"summary": "The barriers were compared with published measurements on 249 pairs, whatever face was measured and with a pair's two barriers related by its measured gap, and were 0.45 eV off for electrons and 0.53 for holes (root mean square), with the largest misses on wide gaps. Their differences between two substrates under one metal beat predicting none, though for electrons only narrowly without the gaps of over 5 eV, but those between two metals on one substrate didn't: they were 0.44 eV off against 0.38, though 70% of those measured at 0.2 eV or more had the right sign. The works were compared with those of 62 pairs, mostly from liquid drops on ceramics or glass and then raised by 28% (the median by which the solid metals' calculated surface energies exceed their liquids' measured surface tensions), and were 0.76 J/m² too high on average, most of all on nitrides, SiC and diamond, and their differences were worse than predicting none (1.04 against 0.54 J/m²). The dipole is unchecked. Where two metals' barriers were calculated to differ by 0.65 eV or more, the measured difference was typically a third of that, so a ranking of metals is the calculation's, and may not hold in real contacts. The 25 electron barriers that were calculated at 0.6 eV or less, with 1.5 eV or more for holes, were 0.5 eV too low on average. About a fifth of the library was added after this comparison: most of its magnets, ordered alloys and semimetals, every crystal of over 24 atoms, and those with Pr, Nd or a noble gas. Eleven electron barriers with those metals, seven of them Cr's, were then 0.77 eV off, or 0.43 without Cr on BN, which was 2.2 eV too low. Three more were stopped unfinished.", "properties": {"electron barrier": {"bar": "missed, with an error in a change of substrate of 0.63 eV, against a bar of 0.40 and 1.31 for predicting no change", "least_change_taken_as_resolved": "0.65 eV"}, "hole barrier": {"bar": "missed, with an error in a change of substrate of 0.80 eV, against a bar of 0.40 and 1.71 for predicting no change", "least_change_taken_as_resolved": "0.8 eV"}}, "failed": {"a barrier's change between two metals on one substrate": "an error of 0.44 eV, against a bar of 0.40 and 0.38 for predicting no change", "work of separation": "an error in a change of 1.04 J/m², against a bar of 0.45 and 0.54 for predicting no change"}}, "known_limit": "Against measurements of liquid metals on crystals with a gap, this method's works of separation did worse than predicting no change. They are those of ideal, clean faces, and can be many times the measured ones, above all on diamond, SiC and nitrides. Our DFT code often warns that a k-mesh, which is shifted off Γ, lacks the crystal's symmetry. For 107 bulk crystals with that warning, the HSE06 gaps were within 0.1 eV of VASP's. Its effect on the slabs is untested.", "warnings": ["Nothing tests how far the two crystals would react in time, or whether this interface could be grown. Other faces, endings or oxygen contents can give very different values."], "substrate": {"formula": "GaN", "space_group": "F-43m", "lattice_lengths_A": [4.497, 4.497, 4.497], "face": "(110)", "cells_in_the_ending": 1, "outer_planes_before_relaxing": "GaN, GaN at 1.6 Å", "on_the_relaxed_bare_face": "each element's outermost atom lies at a depth of 0.0 Å for N and 0.2 Å for Ga", "hse06_gap_eV": 3.0, "r2scan_rvv10_gap_without_spin_orbit_coupling_eV": 2.14, "spin_orbit_coupling_included": true, "bare_ionisation_energy_eV": 6.66, "bare_electron_affinity_eV": 3.66}, "film": {"formula": "Cr3C", "space_group": "Pnma", "lattice_lengths_A": [5.187, 6.558, 4.47], "face": "(010)", "cells_in_the_ending": 1, "outer_planes_before_relaxing": "Cr₂, Cr₂ at 0.7 Å, Cr₂C₂ at 2.0 Å", "on_the_relaxed_bare_face": "each element's outermost atom lies at a depth of 0.0 Å for Cr and 1.9 Å for C", "note": "The lattice lengths are the unstrained crystal's, and the bare levels the strained film's.", "bare_work_function_eV": 4.66}, "fit": "3 cells of Cr₃C(010) on 5 of GaN(110), with [001] along [001], in 71.5 Å² and 216 atoms; the film is strained by +2.2% and +0.6% in the plane and −1.0% along its normal", "values": {"electron_barrier_eV": 0.71, "hole_barrier_eV": 2.29, "work_of_separation_J_per_m2": 4.29, "shortest_distance_across_A": 1.74, "interface_dipole_eV": 0.28}, "standard_errors": {}, "definitions": {"electron_barrier_eV": "The substrate's conduction edge less the Fermi level.", "hole_barrier_eV": "The Fermi level less the substrate's valence edge.", "work_of_separation_J_per_m2": "The energy to part the interface into two relaxed slabs, with the film still strained.", "shortest_distance_across_A": "The shortest distance between an atom of the substrate and one of the film.", "interface_dipole_eV": "How far joining raises the film's levels against the substrate's, from where a common vacuum level puts them."}, "search": ["the learned potential PET-MAD, with D3's dispersion, relaxed 48 placings of 3 pairs of endings, and has a work of separation of 4.18 J/m² for this one", "GaN ends, before relaxing and in one cell of its face, in GaN, GaN at 1.6 Å", "Cr₃C ends, before relaxing and in one cell of its face, in Cr₂, Cr₂ at 0.7 Å, Cr₂C₂ at 2.0 Å"], "other_endings": ["in the same DFT with Cr₃C ending in Cr₂, Cr₂C₂ at 1.3 Å, Cr₂ at 2.6 Å, which ranks 0.42 J/m² behind: electron barrier 0.76 eV, hole barrier 2.24 eV, dipole −0.11 eV and work of separation 4.07 J/m², with a bare work function of 4.31 eV for Cr₃C and Cr–N nearest across (its joined cell's furthest atom, of Ga, moved 0.56 Å)"], "bonding": "shortest distance across 1.74 Å (Cr–N, the film's atom first); contacts within 1.17 times their covalent radii and 0.7 Å of both atoms' shortest: Cr–N 9.8 per nm² at 1.74–2.15 Å, Cr–Ga 15.4 per nm² at 2.44–2.78 Å", "structure": {"cell_A": [[0.0, 4.497, 0.0], [-15.898, 0.0, 0.0], [0.0, 0.0, 44.8]], "symbols": "Ga N Ga N Ga N Ga N Ga N Ga N Ga N Ga N Ga N Ga N Ga N Ga N Ga N Ga N Ga N Ga N Ga N Ga N Ga N Ga N Ga N Ga N Ga N Ga N Ga N Ga N Ga N Ga N Ga N Ga N Ga N Ga N Ga N Ga N Ga N Ga N Ga N Ga N Ga N Ga N Ga N Ga N Ga N Ga N Ga N Ga N Ga N Ga N Ga N Ga N Ga N Ga N Ga N Ga N Ga N Ga N Ga N Ga N Ga N Ga N Cr Cr C C Cr Cr Cr Cr Cr Cr C C Cr Cr Cr Cr Cr Cr C C Cr Cr Cr Cr Cr Cr C C Cr Cr Cr Cr Cr Cr C C Cr Cr Cr Cr Cr Cr C C Cr Cr Cr Cr Cr Cr C C Cr Cr Cr Cr Cr Cr C C Cr Cr Cr Cr Cr Cr C C Cr Cr Cr Cr Cr Cr C C Cr Cr Cr Cr Cr Cr C C Cr Cr Cr Cr Cr Cr C C Cr Cr Cr Cr", "substrate_atoms": 120, "positions_from_the_learned_potential_A": [[-11.13, 2.47, 7.31], [-9.54, 3.36, 7.08], [-12.72, 0.02, 8.64], [-11.13, 1.12, 8.68], [-11.13, 2.26, 10.29], [-12.72, 3.38, 10.26], [-12.72, 0.0, 11.86], [-11.13, 1.12, 11.86], [-11.13, 2.25, 13.45], [-12.72, 3.37, 13.45], [-9.54, 0.0, 15.04], [-11.13, 1.12, 15.04], [-11.13, 2.25, 16.63], [-9.54, 3.37, 16.63], [-12.72, 0.0, 18.22], [-11.13, 1.12, 18.22], [-11.14, 2.25, 19.78], [-12.73, 3.37, 19.82], [-12.72, 4.49, 21.4], [-11.14, 1.12, 21.37], [-11.14, 2.25, 22.93], [-12.73, 3.35, 23.01], [-12.69, 4.31, 24.7], [-11.13, 1.06, 24.43], [-7.95, 2.47, 7.31], [-6.36, 3.36, 7.08], [-9.54, 0.02, 8.64], [-7.95, 1.12, 8.68], [-7.95, 2.26, 10.29], [-9.54, 3.38, 10.26], [-9.54, 0.0, 11.86], [-7.95, 1.12, 11.86], [-7.95, 2.25, 13.45], [-9.54, 3.37, 13.45], [-6.36, 0.0, 15.04], [-7.95, 1.12, 15.04], [-7.95, 2.25, 16.63], [-6.36, 3.37, 16.63], [-9.54, 0.0, 18.22], [-7.95, 1.12, 18.22], [-7.95, 2.26, 19.77], [-9.54, 3.36, 19.79], [-9.55, 0.01, 21.34], [-7.96, 1.11, 21.35], [-7.95, 2.23, 22.9], [-9.55, 3.34, 22.91], [-9.47, 4.36, 24.51], [-7.97, 1.17, 24.49], [-4.77, 2.47, 7.31], [-3.18, 3.36, 7.08], [-6.36, 0.02, 8.64], [-4.77, 1.12, 8.68], [-4.77, 2.26, 10.29], [-6.36, 3.38, 10.26], [-6.36, 0.0, 11.86], [-4.77, 1.12, 11.86], [-4.77, 2.25, 13.45], [-6.36, 3.37, 13.45], [-3.18, 0.0, 15.04], [-4.77, 1.12, 15.04], [-4.77, 2.25, 16.63], [-3.18, 3.37, 16.63], [-6.36, 0.0, 18.22], [-4.77, 1.12, 18.22], [-4.76, 2.26, 19.78], [-6.36, 3.37, 19.8], [-6.35, 0.02, 21.35], [-4.76, 1.14, 21.37], [-4.77, 2.28, 22.93], [-6.38, 3.37, 22.92], [-6.54, 4.32, 24.57], [-4.78, 1.11, 24.42], [-1.59, 2.47, 7.31], [-15.9, 3.36, 7.08], [-3.18, 0.02, 8.64], [-1.59, 1.12, 8.68], [-1.59, 2.26, 10.29], [-3.18, 3.38, 10.26], [-3.18, 0.0, 11.86], [-1.59, 1.12, 11.86], [-1.59, 2.25, 13.45], [-3.18, 3.37, 13.45], [-0.0, 0.0, 15.04], [-1.59, 1.12, 15.04], [-1.59, 2.25, 16.63], [-0.0, 3.37, 16.63], [-3.18, 0.0, 18.22], [-1.59, 1.12, 18.22], [-1.59, 2.25, 19.79], [-3.17, 3.38, 19.82], [-3.18, 0.02, 21.39], [-1.58, 1.12, 21.4], [-1.58, 2.25, 22.96], [-3.16, 3.38, 22.99], [-3.12, 4.36, 24.66], [-1.51, 1.19, 24.59], [-14.31, 2.47, 7.31], [-12.72, 3.36, 7.08], [-15.9, 0.02, 8.64], [-14.31, 1.12, 8.68], [-14.31, 2.26, 10.29], [-15.9, 3.38, 10.26], [0.0, 0.0, 11.86], [-14.31, 1.12, 11.86], [-14.31, 2.25, 13.45], [0.0, 3.37, 13.45], [-12.72, 0.0, 15.04], [-14.31, 1.12, 15.04], [-14.31, 2.25, 16.63], [-12.72, 3.37, 16.63], [0.0, 0.0, 18.22], [-14.31, 1.12, 18.22], [-14.31, 2.24, 19.81], [-15.89, 3.37, 19.82], [-15.89, 0.01, 21.38], [-14.3, 1.12, 21.43], [-14.3, 2.22, 23.03], [-15.87, 3.36, 22.97], [-0.04, 4.26, 24.65], [-14.31, 1.14, 24.77], [-12.56, 4.33, 37.72], [-15.2, 3.41, 37.72], [-14.39, 0.69, 37.7], [-1.14, 2.56, 37.71], [-0.15, 1.19, 36.74], [-13.39, 2.05, 36.73], [-14.17, 4.28, 35.85], [-0.92, 3.46, 35.85], [-1.68, 1.21, 34.67], [-14.92, 2.03, 34.69], [-15.78, 0.22, 34.64], [-13.13, 3.03, 34.64], [-0.89, 3.43, 33.39], [-14.18, 4.29, 33.38], [-13.4, 2.08, 32.66], [-0.12, 1.23, 32.66], [-12.59, 4.34, 31.4], [-15.28, 3.49, 31.4], [-14.41, 0.82, 31.4], [-1.19, 2.45, 31.4], [-0.13, 1.23, 30.2], [-13.4, 2.1, 30.15], [-14.14, 4.33, 29.39], [-0.88, 3.47, 29.44], [-1.58, 1.31, 28.11], [-14.94, 2.05, 28.07], [-15.74, 0.23, 28.29], [-13.14, 3.12, 28.13], [-0.98, 3.72, 26.98], [-14.32, 4.26, 26.81], [-13.46, 2.17, 26.22], [-0.02, 1.93, 25.94], [-7.26, 4.33, 37.72], [-9.9, 3.41, 37.72], [-9.09, 0.69, 37.7], [-11.73, 2.56, 37.71], [-10.75, 1.19, 36.74], [-8.09, 2.05, 36.73], [-8.87, 4.28, 35.85], [-11.51, 3.46, 35.85], [-12.28, 1.21, 34.67], [-9.62, 2.03, 34.69], [-10.48, 0.22, 34.64], [-7.83, 3.03, 34.64], [-11.49, 3.43, 33.39], [-8.88, 4.29, 33.38], [-8.1, 2.08, 32.66], [-10.72, 1.23, 32.66], [-7.29, 4.34, 31.4], [-9.98, 3.49, 31.4], [-9.11, 0.82, 31.4], [-11.79, 2.45, 31.4], [-10.73, 1.23, 30.14], [-8.09, 2.08, 30.14], [-8.85, 4.33, 29.4], [-11.5, 3.44, 29.38], [-12.33, 1.22, 28.13], [-9.61, 2.06, 28.05], [-10.48, 0.24, 28.19], [-7.78, 3.08, 28.17], [-11.51, 3.45, 26.98], [-8.85, 4.3, 26.97], [-7.93, 2.15, 26.14], [-10.88, 1.05, 26.2], [-1.96, 4.33, 37.72], [-4.6, 3.41, 37.72], [-3.79, 0.69, 37.7], [-6.44, 2.56, 37.71], [-5.45, 1.19, 36.74], [-2.79, 2.05, 36.73], [-3.57, 4.28, 35.85], [-6.21, 3.46, 35.85], [-6.98, 1.21, 34.67], [-4.33, 2.03, 34.69], [-5.18, 0.22, 34.64], [-2.53, 3.03, 34.64], [-6.19, 3.43, 33.39], [-3.58, 4.29, 33.38], [-2.8, 2.08, 32.66], [-5.42, 1.23, 32.66], [-1.99, 4.34, 31.4], [-4.68, 3.49, 31.4], [-3.81, 0.82, 31.4], [-6.49, 2.45, 31.4], [-5.44, 1.22, 30.16], [-2.8, 2.1, 30.18], [-3.53, 4.36, 29.45], [-6.2, 3.44, 29.42], [-6.98, 1.21, 28.06], [-4.29, 2.08, 28.12], [-5.17, 0.23, 28.22], [-2.51, 3.05, 28.25], [-6.16, 3.44, 26.96], [-3.52, 4.28, 27.09], [-2.41, 1.99, 26.2], [-5.12, 1.06, 26.15]], "relaxed_positions_A": [[-11.13, 2.47, 7.31], [-9.54, 3.36, 7.08], [-12.72, 0.02, 8.64], [-11.13, 1.12, 8.68], [-11.13, 2.26, 10.29], [-12.72, 3.38, 10.26], [-12.72, 0.0, 11.86], [-11.13, 1.12, 11.86], [-11.13, 2.25, 13.45], [-12.72, 3.37, 13.45], [-9.54, 0.0, 15.04], [-11.13, 1.12, 15.04], [-11.13, 2.25, 16.63], [-9.54, 3.37, 16.63], [-12.72, 0.0, 18.22], [-11.13, 1.12, 18.22], [-11.14, 2.25, 19.8], [-12.72, 3.38, 19.81], [-12.72, 4.49, 21.41], [-11.14, 1.12, 21.38], [-11.14, 2.25, 22.96], [-12.74, 3.36, 23.0], [-12.73, 4.3, 24.73], [-11.17, 1.08, 24.47], [-7.95, 2.47, 7.31], [-6.36, 3.36, 7.08], [-9.54, 0.02, 8.64], [-7.95, 1.12, 8.68], [-7.95, 2.26, 10.29], [-9.54, 3.38, 10.26], [-9.54, 0.0, 11.86], [-7.95, 1.12, 11.86], [-7.95, 2.25, 13.45], [-9.54, 3.37, 13.45], [-6.36, 0.0, 15.04], [-7.95, 1.12, 15.04], [-7.95, 2.25, 16.63], [-6.36, 3.37, 16.63], [-9.54, 0.0, 18.22], [-7.95, 1.12, 18.22], [-7.95, 2.26, 19.78], [-9.55, 3.37, 19.79], [-9.55, 0.01, 21.37], [-7.96, 1.11, 21.34], [-7.96, 2.24, 22.9], [-9.55, 3.36, 22.93], [-9.44, 4.34, 24.58], [-7.96, 1.19, 24.49], [-4.77, 2.47, 7.31], [-3.18, 3.36, 7.08], [-6.36, 0.02, 8.64], [-4.77, 1.12, 8.68], [-4.77, 2.26, 10.29], [-6.36, 3.38, 10.26], [-6.36, 0.0, 11.86], [-4.77, 1.12, 11.86], [-4.77, 2.25, 13.45], [-6.36, 3.37, 13.45], [-3.18, 0.0, 15.04], [-4.77, 1.12, 15.04], [-4.77, 2.25, 16.63], [-3.18, 3.37, 16.63], [-6.36, 0.0, 18.22], [-4.77, 1.12, 18.22], [-4.77, 2.26, 19.79], [-6.36, 3.37, 19.79], [-6.36, 0.02, 21.37], [-4.77, 1.14, 21.37], [-4.78, 2.29, 22.94], [-6.38, 3.37, 22.92], [-6.55, 4.28, 24.62], [-4.81, 1.12, 24.43], [-1.59, 2.47, 7.31], [-15.9, 3.36, 7.08], [-3.18, 0.02, 8.64], [-1.59, 1.12, 8.68], [-1.59, 2.26, 10.29], [-3.18, 3.38, 10.26], [-3.18, 0.0, 11.86], [-1.59, 1.12, 11.86], [-1.59, 2.25, 13.45], [-3.18, 3.37, 13.45], [0.0, 0.0, 15.04], [-1.59, 1.12, 15.04], [-1.59, 2.25, 16.63], [0.0, 3.37, 16.63], [-3.18, 0.0, 18.22], [-1.59, 1.12, 18.22], [-1.59, 2.25, 19.8], [-3.18, 3.38, 19.81], [-3.18, 0.01, 21.4], [-1.59, 1.12, 21.39], [-1.58, 2.24, 22.98], [-3.17, 3.38, 22.99], [-3.12, 4.36, 24.68], [-1.53, 1.18, 24.6], [-14.31, 2.47, 7.31], [-12.72, 3.36, 7.08], [-15.9, 0.02, 8.64], [-14.31, 1.12, 8.68], [-14.31, 2.26, 10.29], [-15.9, 3.38, 10.26], [0.0, 0.0, 11.86], [-14.31, 1.12, 11.86], [-14.31, 2.25, 13.45], [0.0, 3.37, 13.45], [-12.72, 0.0, 15.04], [-14.31, 1.12, 15.04], [-14.31, 2.25, 16.63], [-12.72, 3.37, 16.63], [0.0, 0.0, 18.22], [-14.31, 1.12, 18.22], [-14.31, 2.25, 19.81], [-15.9, 3.37, 19.81], [-15.89, 0.0, 21.4], [-14.31, 1.12, 21.41], [-14.3, 2.21, 23.02], [-15.88, 3.36, 22.96], [-0.03, 4.24, 24.67], [-14.33, 1.19, 24.71], [-12.52, 4.29, 37.76], [-15.17, 3.36, 37.76], [-14.35, 0.64, 37.75], [-1.11, 2.52, 37.75], [-0.12, 1.15, 36.78], [-13.36, 2.01, 36.78], [-14.13, 4.23, 35.9], [-0.88, 3.42, 35.89], [-1.65, 1.17, 34.72], [-14.89, 1.99, 34.73], [-15.75, 0.18, 34.68], [-13.09, 2.99, 34.68], [-0.86, 3.39, 33.43], [-14.15, 4.25, 33.42], [-13.37, 2.04, 32.7], [-0.09, 1.19, 32.7], [-12.56, 4.3, 31.44], [-15.25, 3.45, 31.44], [-14.38, 0.78, 31.44], [-1.16, 2.41, 31.44], [-0.09, 1.22, 30.21], [-13.36, 2.02, 30.18], [-14.14, 4.26, 29.44], [-0.89, 3.45, 29.49], [-1.58, 1.28, 28.1], [-14.94, 2.02, 28.15], [-15.73, 0.2, 28.34], [-13.12, 3.04, 28.21], [-0.9, 3.63, 27.02], [-14.29, 4.17, 26.92], [-13.44, 2.12, 26.24], [-0.02, 1.9, 25.96], [-7.22, 4.29, 37.76], [-9.87, 3.36, 37.76], [-9.05, 0.64, 37.75], [-11.7, 2.52, 37.75], [-10.72, 1.15, 36.78], [-8.06, 2.01, 36.78], [-8.84, 4.23, 35.9], [-11.48, 3.42, 35.89], [-12.25, 1.17, 34.72], [-9.59, 1.99, 34.73], [-10.45, 0.18, 34.68], [-7.79, 2.99, 34.68], [-11.46, 3.39, 33.43], [-8.85, 4.25, 33.42], [-8.07, 2.04, 32.7], [-10.69, 1.19, 32.7], [-7.26, 4.3, 31.44], [-9.95, 3.45, 31.44], [-9.08, 0.78, 31.44], [-11.76, 2.41, 31.44], [-10.69, 1.21, 30.17], [-8.05, 2.01, 30.16], [-8.86, 4.26, 29.44], [-11.5, 3.44, 29.44], [-12.33, 1.18, 28.14], [-9.63, 2.03, 28.08], [-10.47, 0.2, 28.23], [-7.78, 3.01, 28.23], [-11.53, 3.44, 26.99], [-8.87, 4.19, 27.0], [-7.89, 2.11, 26.16], [-10.85, 1.02, 26.23], [-1.93, 4.29, 37.76], [-4.57, 3.36, 37.76], [-3.76, 0.64, 37.75], [-6.4, 2.52, 37.75], [-5.42, 1.15, 36.78], [-2.76, 2.01, 36.78], [-3.54, 4.23, 35.9], [-6.18, 3.42, 35.89], [-6.95, 1.17, 34.72], [-4.29, 1.99, 34.73], [-5.15, 0.18, 34.68], [-2.5, 2.99, 34.68], [-6.16, 3.39, 33.43], [-3.55, 4.25, 33.42], [-2.77, 2.04, 32.7], [-5.39, 1.19, 32.7], [-1.96, 4.3, 31.44], [-4.65, 3.45, 31.44], [-3.78, 0.78, 31.44], [-6.46, 2.41, 31.44], [-5.39, 1.21, 30.18], [-2.75, 2.02, 30.2], [-3.53, 4.32, 29.46], [-6.2, 3.43, 29.45], [-6.97, 1.17, 28.05], [-4.3, 2.06, 28.12], [-5.16, 0.22, 28.25], [-2.49, 3.02, 28.28], [-6.17, 3.43, 26.97], [-3.52, 4.25, 27.09], [-2.41, 1.97, 26.23], [-5.07, 1.02, 26.15]], "largest_force_eV_per_A": 0.076}, "run_times": ["structure search with the learned potential PET-MAD and D3 (216 atoms): 672 s on 16 vCPUs (AMD EPYC).", "r²SCAN+rVV10 potentials and edges of a bulk crystal in our DFT code (2 atoms): 6 s on 16 vCPUs (AMD EPYC).", "HSE06 band edges of a bulk crystal in our DFT code (2 atoms): 4 s on 16 vCPUs (AMD EPYC).", "r²SCAN+rVV10 relaxation of a slab in our DFT code, 5 runs (96 to 216 atoms): 148 to 1,509 s each on 16 vCPUs (AMD EPYC, Intel Xeon).", "r²SCAN+rVV10 single point of a slab in our DFT code, 5 runs (96 to 216 atoms): 125 to 637 s each on 16 vCPUs (AMD EPYC)."]}